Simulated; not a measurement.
{"series": "C at the Σ5 (001) twist boundary of bcc metals", "what_changes": "the host", "about": "These values are gathered from the members' own records, and the series may have further members that aren't given here. A pair of members is compared in the methods that have both. The methods disagree on it if two put it in opposite orders, each by more than any stated margin, and it's otherwise too close to tell if one is within that margin. Signs are counted likewise. A percentage is null where the mean size is within the margin. Agreement between methods doesn't show that they're right.", "quantities": [{"quantity": "segregation energy, in eV: the guest's lowest form at the boundary less its lowest in the bulk, so negative where it's bound", "methods_and_checks": ["r²SCAN relaxations, from a learned potential's search, with the other methods as single points on those structures, scaled to their own lattices. They're at 0 K, with one guest in a small periodic cell. In our tests on 14 cases in metals, twice the area moved the lowest segregation energy by 0.04 eV on average (6% of the mean size, and at most 0.20 eV), and the change in the work of separation by 0.05 eV on average (5% of the mean size, and at most 0.39 eV). Harder searches on other potentials found a form over 0.05 eV lower, in the bulk or at the boundary, in none of 40 random cases, and on the faces in 1 of 40. This sort missed its lab check, of segregation energies in metals. Differences between guests' enthalpies in one metal were off by 0.43 eV, or 139% of their measured size. The median of three of our higher-energy boundaries stood for a polycrystal. Ours is the lowest site's energy at 0 K, while a measurement is made hot, and averages over many sites."], "members": [{"member": "Mo", "r²SCAN": -2.97, "PBEsol": -2.89, "RPBE": -2.69}, {"member": "W", "r²SCAN": -3.87, "PBEsol": -3.7, "RPBE": -3.42}], "agreement": {"margin": 0.05, "all methods": {"on_each_member's_sign": {"agree": 2, "disagree": 0}, "on_each_pair's_order": {"agree": 1, "disagree": 0}}, "PBEsol against r²SCAN": {"on_each_member's_sign": {"agree": 2, "disagree": 0}, "on_each_pair's_order": {"agree": 1, "disagree": 0}, "mean_difference": 0.125, "mean_absolute_difference_as_percent_of_the_mean_size": 3.7, "mean_absolute_difference_in_changes_between_members_as_percent_of_their_mean_size": 10.0}, "RPBE against r²SCAN": {"on_each_member's_sign": {"agree": 2, "disagree": 0}, "on_each_pair's_order": {"agree": 1, "disagree": 0}, "mean_difference": 0.365, "mean_absolute_difference_as_percent_of_the_mean_size": 10.7, "mean_absolute_difference_in_changes_between_members_as_percent_of_their_mean_size": 18.9}}}, {"quantity": "change in the ideal work of separation, in eV for each guest, when the boundary is parted into two free faces, with the guest in its lowest form on or just under either face", "methods_and_checks": ["r²SCAN relaxations, from a learned potential's search, with the other methods as single points on those structures, scaled to their own lattices. They're at 0 K, with one guest in a small periodic cell. In our tests on 14 cases in metals, twice the area moved the lowest segregation energy by 0.04 eV on average (6% of the mean size, and at most 0.20 eV), and the change in the work of separation by 0.05 eV on average (5% of the mean size, and at most 0.39 eV). Harder searches on other potentials found a form over 0.05 eV lower, in the bulk or at the boundary, in none of 40 random cases, and on the faces in 1 of 40. This sort passed its lab check, of the sign of a guest's effect on cohesion in metals. Most of those measurements are loose, and the size of the change is unchecked."], "members": [{"member": "Mo", "note": "The host's moves on the faces count from a stored cell, which moves by up to 0.5 Å with no guest.", "r²SCAN": 0.21, "PBEsol": 0.07, "RPBE": 0.06}, {"member": "W", "r²SCAN": 0.0, "PBEsol": 0.11, "RPBE": -0.06}], "agreement": {"margin": 0.05, "all methods": {"on_each_member's_sign": {"agree": 1, "disagree": 1}, "on_each_pair's_order": {"agree": 0, "disagree": 0, "too_close_to_tell": 1}}, "PBEsol against r²SCAN": {"on_each_member's_sign": {"agree": 1, "disagree": 0, "too_close_to_tell": 1}, "on_each_pair's_order": {"agree": 0, "disagree": 0, "too_close_to_tell": 1}, "mean_difference": -0.015, "mean_absolute_difference_as_percent_of_the_mean_size": 119.0, "mean_absolute_difference_in_changes_between_members_as_percent_of_their_mean_size": 119.0}, "RPBE against r²SCAN": {"on_each_member's_sign": {"agree": 1, "disagree": 0, "too_close_to_tell": 1}, "on_each_pair's_order": {"agree": 1, "disagree": 0}, "mean_difference": -0.105, "mean_absolute_difference_as_percent_of_the_mean_size": 100.0, "mean_absolute_difference_in_changes_between_members_as_percent_of_their_mean_size": 42.9}}}]}